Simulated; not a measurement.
{"material": "Imma Zn₂SnO₄(010) [spinel (110)] on F-43m InAs(110)", "family": "junctions of semiconductors and insulators", "design": {"substrate": "InAs", "film": "Zn2SnO4", "fit": 1}, "method": "One abrupt interface between two stoichiometric slabs in vacuum, at 0 K, with the film strained to the substrate. Indices are on the axes of each space group's standard setting. Each crystal was relaxed beforehand in r²SCAN+rVV10 in VASP. The learned potential PET-MAD ranked its faces and endings, and with D3 chose the arrangement, and but for magnetic metals and some other magnets set the film's thinning and inner displacements and each slab's far face, which DFT holds as they are. r²SCAN+rVV10 in our DFT code (PAW, 480 eV, dipole correction) relaxed up to 6 Å on each side of the interface, and the same atoms of each slab alone, for up to three pairs of endings. The values are those of the pair with the highest work of separation less the cost of its two cuts, which is the potential's less what the bare slabs gain in DFT. Band edges are those of the unstrained bulk crystals in HSE06, plus any spin–orbit shift from r²SCAN in VASP, lined up by the atoms' potentials in each slab's middle, and followed to the interface along any field there.", "check_against_measurements": {"summary": "The valence offsets were compared with published measurements on 103 pairs, whatever face was measured, and the conduction offsets on 40, many of them derived from measured gaps. They were 0.91 and 0.93 eV off (root mean square). Half of the valence offsets were within 0.38 eV, but 19 missed by over 1 eV, and the worst by 3.9 eV. Sorted afterwards, those with a face that is said to be made neutral by a partly filled plane, or with a warning of a field, did no better than predicting no change, and those with a gap of over 6 eV were about 1.2 eV off. The work and the dipole are unchecked. About a fifth of the library was added after this comparison: most of its magnets, ordered alloys and semimetals, every crystal of over 24 atoms, and those with Pr, Nd or a noble gas.", "properties": {"valence offset": {"bar": "missed, with a mean error in a change of 0.92 eV, against a bar of 0.35 and 1.76 for predicting no change", "least_change_taken_as_resolved": "0.95 eV"}, "conduction offset": {"bar": "missed, with a mean error in a change of 0.70 eV, against a bar of 0.35 and 1.42 for predicting no change", "least_change_taken_as_resolved": "0.95 eV"}}}, "known_limit": "Our DFT code often warns that a k-mesh, which is shifted off Γ, lacks the crystal's symmetry. For 107 bulk crystals with that warning, the HSE06 gaps were within 0.1 eV of VASP's. Its effect on the slabs is untested.", "warnings": ["Zn₂SnO₄ is a small ordered cell, which stands for a crystal whose mixed atoms are usually disordered. Its gap and band edges may differ from a random one's by a few tenths of an eV.", "Nothing tests how far the two crystals would react in time, or whether this interface could be grown. Other faces, endings or oxygen contents can give very different values."], "caution": "Some of these results are doubtful; see the notes after them.", "substrate": {"formula": "InAs", "space_group": "F-43m", "lattice_lengths_A": [6.088, 6.088, 6.088], "face": "(110)", "cells_in_the_ending": 1, "outer_planes_before_relaxing": "InAs, InAs at 2.2 Å", "on_the_relaxed_bare_face": "each element's outermost atom lies at a depth of 0.0 Å for As and 0.7 Å for In", "hse06_gap_eV": 0.29, "r2scan_rvv10_gap_without_spin_orbit_coupling_eV": 0.12, "spin_orbit_coupling_included": true, "bare_ionisation_energy_eV": 5.13, "bare_electron_affinity_eV": 4.84}, "film": {"formula": "Zn2SnO4", "space_group": "Imma", "lattice_lengths_A": [5.984, 6.236, 8.66], "face": "(010)", "cells_in_the_ending": 1, "outer_planes_before_relaxing": "Sn₂O₄, Zn₄O₄ at 1.7 Å", "on_the_relaxed_bare_face": "each element's outermost atom lies at a depth of 0.0 Å for O, 0.2 Å for Sn and 1.5 Å for Zn", "note": "The lattice lengths are the unstrained crystal's, and the bare levels the strained film's.", "hse06_gap_eV": 2.82, "r2scan_rvv10_gap_without_spin_orbit_coupling_eV": 1.53, "spin_orbit_coupling_included": true, "bare_ionisation_energy_eV": 7.08, "bare_electron_affinity_eV": 4.26}, "fit": "1 cell of Zn₂SnO₄(010) on 2 of InAs(110), with [100] along [001], in 52.4 Å² and 156 atoms; the film is strained by +1.7% and −0.6% in the plane and −0.1% along its normal", "values": {"valence_offset_eV": -2.0, "conduction_offset_eV": 0.52, "work_of_separation_J_per_m2": 1.55, "shortest_distance_across_A": 2.11, "interface_dipole_eV": -0.06, "alignment": "straddling (type I), with the lower conduction edge in InAs and the higher valence edge in InAs"}, "standard_errors": {}, "definitions": {"valence_offset_eV": "The film's valence edge less the substrate's.", "conduction_offset_eV": "The film's conduction edge less the substrate's.", "work_of_separation_J_per_m2": "The energy to part the interface into two relaxed slabs, with the film still strained.", "shortest_distance_across_A": "The shortest distance between an atom of the substrate and one of the film.", "interface_dipole_eV": "How far joining raises the film's levels against the substrate's, from where a common vacuum level puts them."}, "search": ["the learned potential PET-MAD, with D3's dispersion, relaxed 32 placings of 2 pairs of endings, and has a work of separation of 1.50 J/m² for this one", "InAs ends, before relaxing and in one cell of its face, in InAs, InAs at 2.2 Å", "Zn₂SnO₄ ends, before relaxing and in one cell of its face, in Sn₂O₄, Zn₄O₄ at 1.7 Å", "Zn₂SnO₄'s indices are on its ordered cell's axes, and its (010) is the (110) face of its parent spinel"], "other_endings": ["in the same DFT with Zn₂SnO₄ ending in Zn₄O₄, Sn₂O₄ at 1.6 Å, which ranks 0.59 J/m² behind: valence offset −1.91 eV, conduction offset +0.61 eV, dipole +0.09 eV and work of separation 0.96 J/m², with a bare ionisation energy of 7.13 eV for Zn₂SnO₄ and O–In nearest across (its joined cell's furthest atom, of Zn, moved 0.72 Å)"], "bonding": "shortest distance across 2.11 Å (O–In, the film's atom first); contacts within 1.17 times their covalent radii and 0.7 Å of both atoms' shortest: O–In 7.6 per nm² at 2.11–2.31 Å, Sn–As 3.8 per nm² at 2.53–2.62 Å", "structure": {"cell_A": [[0.0, 6.088, 0.0], [-8.609, 0.0, 0.0], [0.0, 0.0, 60.48]], "symbols": "In As In As In As In As In As In As In As In As In As In As In As In As In As In As In As In As In As In As In As In As In As In As Zn Zn Zn Zn O O O O O O Sn Sn O O Zn Zn Zn Zn O O O O O O Sn Sn O O Zn Zn Zn Zn O O O O O O Sn Sn O O Zn Zn Zn Zn O O O O O O Sn Sn O O Zn Zn Zn Zn O O O O O O Sn Sn O O Zn Zn Zn Zn O O O O O O Sn Sn O O Zn Zn Zn Zn O O O O O O Sn Sn O O Zn Zn Zn Zn O O O O O O Sn Sn O O", "substrate_atoms": 44, "positions_from_the_learned_potential_A": [[-4.3, 0.43, 7.51], [-2.15, 1.72, 6.77], [-2.14, 3.03, 9.09], [-4.3, 4.55, 9.21], [-4.3, 0.02, 11.36], [-2.15, 1.55, 11.3], [-2.15, 3.04, 13.48], [-4.3, 4.57, 13.48], [-0.0, 6.09, 15.63], [-2.15, 1.52, 15.63], [-2.15, 3.04, 17.78], [-0.0, 4.57, 17.78], [-4.3, 0.0, 19.94], [-2.15, 1.52, 19.94], [-2.15, 3.04, 22.09], [-4.3, 4.57, 22.09], [-4.26, 6.05, 24.28], [-2.16, 1.55, 24.24], [-2.18, 3.15, 26.35], [-4.38, 4.59, 26.47], [-4.56, 0.01, 28.79], [-2.22, 1.06, 28.05], [-8.61, 0.43, 7.51], [-6.45, 1.72, 6.77], [-6.45, 3.03, 9.09], [-8.6, 4.55, 9.21], [-8.61, 0.02, 11.36], [-6.45, 1.55, 11.3], [-6.46, 3.04, 13.48], [0.0, 4.57, 13.48], [-4.3, 6.09, 15.63], [-6.46, 1.52, 15.63], [-6.46, 3.04, 17.78], [-4.3, 4.57, 17.78], [0.0, 0.0, 19.94], [-6.46, 1.52, 19.94], [-6.46, 3.04, 22.09], [0.0, 4.57, 22.09], [-0.06, 6.05, 24.29], [-6.47, 1.4, 24.12], [-6.47, 3.09, 26.06], [-8.57, 4.57, 26.48], [-8.5, 6.08, 28.8], [-6.53, 1.63, 28.25], [-0.08, 5.81, 53.47], [-0.08, 2.76, 53.47], [-2.96, 4.28, 53.28], [-5.81, 1.24, 53.28], [-6.77, 5.76, 53.7], [-2.01, 5.85, 53.7], [-6.77, 2.8, 53.7], [-2.01, 2.72, 53.71], [-0.21, 1.24, 52.18], [-8.57, 4.28, 52.18], [-2.28, 1.24, 52.33], [-6.5, 4.28, 52.33], [-4.3, 1.24, 52.13], [-4.47, 4.28, 52.13], [-4.39, 2.76, 50.63], [-4.39, 5.81, 50.63], [-7.67, 1.24, 50.59], [-1.11, 4.28, 50.59], [-2.29, 2.64, 50.68], [-6.49, 2.88, 50.68], [-2.29, 5.92, 50.68], [-6.49, 5.69, 50.68], [-4.5, 4.28, 49.21], [-4.28, 1.24, 49.21], [-6.54, 4.28, 49.13], [-2.24, 1.24, 49.13], [-8.58, 4.29, 49.02], [-0.2, 1.24, 49.02], [-0.08, 5.81, 47.57], [-0.08, 2.76, 47.57], [-3.44, 4.29, 47.57], [-5.34, 1.23, 47.57], [-6.54, 5.7, 47.57], [-2.24, 5.92, 47.57], [-6.54, 2.88, 47.57], [-2.23, 2.65, 47.57], [-0.2, 1.24, 46.13], [-8.58, 4.29, 46.13], [-2.24, 1.24, 46.01], [-6.54, 4.28, 46.01], [-4.27, 1.24, 45.9], [-4.5, 4.28, 45.9], [-4.39, 2.76, 44.46], [-4.39, 5.81, 44.46], [-7.75, 1.25, 44.46], [-1.03, 4.28, 44.46], [-2.24, 2.65, 44.46], [-6.54, 2.87, 44.46], [-2.24, 5.92, 44.46], [-6.54, 5.69, 44.46], [-4.5, 4.28, 43.01], [-4.27, 1.24, 43.01], [-6.54, 4.28, 42.9], [-2.24, 1.24, 42.9], [-8.58, 4.29, 42.79], [-0.2, 1.24, 42.79], [-0.08, 5.81, 41.34], [-0.08, 2.76, 41.34], [-3.44, 4.29, 41.34], [-5.34, 1.23, 41.34], [-6.54, 5.7, 41.34], [-2.24, 5.92, 41.34], [-6.54, 2.88, 41.34], [-2.23, 2.65, 41.34], [-0.2, 1.24, 39.9], [-8.58, 4.29, 39.9], [-2.24, 1.24, 39.79], [-6.54, 4.28, 39.79], [-4.27, 1.24, 39.67], [-4.5, 4.28, 39.67], [-4.39, 2.76, 38.23], [-4.39, 5.81, 38.23], [-7.75, 1.25, 38.23], [-1.03, 4.28, 38.23], [-2.24, 2.65, 38.23], [-6.54, 2.87, 38.23], [-2.24, 5.92, 38.23], [-6.54, 5.69, 38.23], [-4.5, 4.28, 36.79], [-4.27, 1.24, 36.79], [-6.54, 4.28, 36.67], [-2.24, 1.24, 36.67], [-8.58, 4.29, 36.56], [-0.2, 1.24, 36.56], [-0.08, 5.81, 35.16], [-0.09, 2.79, 35.14], [-3.45, 4.29, 35.11], [-5.37, 1.25, 35.16], [-6.54, 5.7, 35.15], [-2.24, 5.91, 35.12], [-6.54, 2.91, 35.08], [-2.25, 2.66, 35.13], [-0.23, 1.26, 33.77], [-8.58, 4.3, 33.66], [-2.25, 1.24, 33.59], [-6.54, 4.35, 33.53], [-4.26, 1.23, 33.51], [-4.47, 4.29, 33.37], [-4.42, 2.71, 32.14], [-4.52, 5.85, 31.97], [-7.7, 1.15, 32.22], [-0.96, 4.44, 31.99], [-2.23, 2.82, 32.07], [-6.51, 2.82, 32.03], [-2.17, 6.02, 31.94], [-6.49, 5.79, 32.16], [-5.05, 4.55, 30.13], [-4.17, 1.29, 30.68], [-6.74, 3.44, 30.13], [-2.09, 1.52, 30.53], [-8.46, 4.48, 30.23], [-0.06, 1.4, 30.55]], "relaxed_positions_A": [[-4.3, 0.43, 7.51], [-2.15, 1.72, 6.77], [-2.14, 3.03, 9.09], [-4.3, 4.55, 9.21], [-4.3, 0.02, 11.36], [-2.15, 1.55, 11.3], [-2.15, 3.04, 13.48], [-4.3, 4.57, 13.48], [0.0, 6.09, 15.63], [-2.15, 1.52, 15.63], [-2.15, 3.04, 17.78], [0.0, 4.57, 17.78], [-4.3, 0.0, 19.94], [-2.15, 1.52, 19.94], [-2.15, 3.04, 22.09], [-4.3, 4.57, 22.09], [-4.26, 6.05, 24.29], [-2.16, 1.56, 24.25], [-2.17, 3.15, 26.38], [-4.39, 4.59, 26.49], [-4.56, 0.02, 28.81], [-2.21, 1.04, 28.05], [-8.61, 0.43, 7.51], [-6.45, 1.72, 6.77], [-6.45, 3.03, 9.09], [-8.6, 4.55, 9.21], [-8.61, 0.02, 11.36], [-6.45, 1.55, 11.3], [-6.46, 3.04, 13.48], [0.0, 4.57, 13.48], [-4.3, 6.09, 15.63], [-6.46, 1.52, 15.63], [-6.46, 3.04, 17.78], [-4.3, 4.57, 17.78], [0.0, 0.0, 19.94], [-6.46, 1.52, 19.94], [-6.46, 3.04, 22.09], [0.0, 4.57, 22.09], [-0.06, 6.05, 24.3], [-6.47, 1.39, 24.11], [-6.46, 3.08, 26.05], [-8.56, 4.57, 26.5], [-8.48, 6.11, 28.83], [-6.52, 1.64, 28.26], [-0.08, 5.81, 53.47], [-0.08, 2.76, 53.47], [-2.96, 4.29, 53.28], [-5.81, 1.24, 53.28], [-6.77, 5.76, 53.71], [-2.0, 5.85, 53.71], [-6.77, 2.81, 53.71], [-2.0, 2.72, 53.71], [-0.21, 1.24, 52.18], [-8.56, 4.29, 52.18], [-2.27, 1.24, 52.34], [-6.5, 4.29, 52.34], [-4.3, 1.24, 52.13], [-4.47, 4.29, 52.13], [-4.38, 2.77, 50.63], [-4.38, 5.81, 50.63], [-7.66, 1.24, 50.6], [-1.1, 4.29, 50.6], [-2.29, 2.64, 50.69], [-6.48, 2.88, 50.69], [-2.29, 5.93, 50.69], [-6.48, 5.69, 50.69], [-4.49, 4.29, 49.22], [-4.27, 1.24, 49.22], [-6.54, 4.29, 49.13], [-2.23, 1.24, 49.13], [-8.57, 4.29, 49.02], [-0.19, 1.24, 49.02], [-0.08, 5.81, 47.58], [-0.08, 2.77, 47.58], [-3.44, 4.29, 47.58], [-5.33, 1.24, 47.58], [-6.54, 5.7, 47.58], [-2.23, 5.92, 47.58], [-6.54, 2.88, 47.58], [-2.23, 2.65, 47.58], [-0.19, 1.24, 46.13], [-8.57, 4.29, 46.13], [-2.23, 1.24, 46.02], [-6.54, 4.29, 46.02], [-4.27, 1.25, 45.91], [-4.5, 4.29, 45.91], [-4.38, 2.77, 44.46], [-4.38, 5.81, 44.46], [-7.74, 1.25, 44.46], [-1.03, 4.28, 44.46], [-2.23, 2.65, 44.46], [-6.54, 2.88, 44.46], [-2.24, 5.92, 44.46], [-6.53, 5.7, 44.46], [-4.5, 4.29, 43.02], [-4.27, 1.25, 43.02], [-6.54, 4.29, 42.91], [-2.23, 1.24, 42.91], [-8.57, 4.29, 42.79], [-0.19, 1.24, 42.8], [-0.08, 5.81, 41.35], [-0.08, 2.77, 41.35], [-3.44, 4.29, 41.35], [-5.33, 1.24, 41.35], [-6.54, 5.7, 41.35], [-2.23, 5.92, 41.35], [-6.54, 2.88, 41.35], [-2.23, 2.65, 41.35], [-0.19, 1.24, 39.91], [-8.57, 4.29, 39.91], [-2.23, 1.24, 39.79], [-6.54, 4.29, 39.79], [-4.27, 1.25, 39.68], [-4.5, 4.29, 39.68], [-4.38, 2.77, 38.24], [-4.38, 5.81, 38.24], [-7.74, 1.25, 38.24], [-1.03, 4.28, 38.24], [-2.23, 2.65, 38.24], [-6.54, 2.88, 38.24], [-2.24, 5.92, 38.24], [-6.53, 5.7, 38.24], [-4.5, 4.29, 36.79], [-4.27, 1.25, 36.79], [-6.54, 4.29, 36.68], [-2.23, 1.24, 36.68], [-8.57, 4.29, 36.57], [-0.19, 1.24, 36.57], [-0.08, 5.81, 35.16], [-0.09, 2.8, 35.13], [-3.44, 4.29, 35.11], [-5.37, 1.25, 35.16], [-6.54, 5.7, 35.16], [-2.24, 5.91, 35.13], [-6.53, 2.91, 35.09], [-2.24, 2.66, 35.14], [-0.23, 1.27, 33.78], [-8.57, 4.31, 33.67], [-2.25, 1.25, 33.59], [-6.54, 4.35, 33.53], [-4.26, 1.24, 33.52], [-4.47, 4.3, 33.38], [-4.42, 2.72, 32.14], [-4.53, 5.86, 31.98], [-7.69, 1.15, 32.23], [-0.96, 4.45, 32.0], [-2.22, 2.82, 32.08], [-6.51, 2.83, 32.04], [-2.16, 6.04, 31.94], [-6.5, 5.79, 32.17], [-5.05, 4.55, 30.15], [-4.16, 1.29, 30.7], [-6.75, 3.45, 30.14], [-2.08, 1.53, 30.54], [-8.47, 4.49, 30.25], [-0.05, 1.42, 30.57]], "largest_force_eV_per_A": 0.047}, "notes_on_the_results": {"warnings": ["r²SCAN all but closes InAs's gap, so its edges are less sure."]}, "run_times": ["structure search with the learned potential PET-MAD and D3 (156 atoms): 486 s on 16 vCPUs (AMD EPYC).", "r²SCAN+rVV10 potentials and edges of a bulk crystal in our DFT code, 2 runs (2 to 14 atoms): 4 to 10 s each on 16 vCPUs (AMD EPYC).", "HSE06 band edges of a bulk crystal in our DFT code, 2 runs (2 to 14 atoms): 6 to 15 s each on 16 vCPUs (AMD EPYC).", "r²SCAN+rVV10 relaxation of a slab in our DFT code, 5 runs (44 to 156 atoms): 39 to 473 s each on 16 vCPUs (AMD EPYC, Intel Xeon).", "r²SCAN+rVV10 single point of a slab in our DFT code, 5 runs (44 to 156 atoms): 24 to 302 s each on 16 vCPUs (AMD EPYC)."]}